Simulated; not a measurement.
{"material": "amorphous As₁₆Si₉Se₄₅Te₃₀", "family": "chalcogenide glasses", "design": {"Ge": 0, "As": 16, "Sb": 0, "Si": 9, "Ga": 0, "chalcogens": {"Se": 60, "Te": 40}}, "nominal_atomic_percent": {"As": 16, "Si": 9, "Se": 45.0, "Te": 30.0}, "method": "One small cell of this glass, which a learned potential quenched from the melt. r²SCAN-D3 in the DFT code relaxed the atoms without spin, in a cell whose volume the potential had set, and HSE06 was run on the result. A gap lies between a cell's highest filled and lowest empty levels at Γ. The gap without tail states leaves about four orbitals per hundred atoms out of each band. The formation energy is from the elements' crystals, with no correction. The quench is many orders of magnitude faster than any real melt's, and the glass has no hydrogen or pores, so a deposited film may be denser or lighter. This composition may crystallise or unmix when it is really melted. In tests r²SCAN-D3 lowered the potential's resting cells by 20 to 75 meV/atom, so the potential's structures are approximate.", "check_against_measurements": "None of these values has been checked against measurements.", "atoms_in_the_cell": {"As": 12, "Se": 35, "Si": 7, "Te": 23}, "shows_crystalline_order": false, "formation_energy_ev_per_atom": -0.08, "r2scan_gap_ev": 0.927, "r2scan_gap_without_tail_states_ev": 1.401, "hse06_gap_ev": 1.387, "hse06_gap_without_tail_states_ev": 1.889, "relaxation": {"converged": true, "steps": 21, "energy_change_ev": -1.82, "largest_force_left_ev_per_angstrom": 0.047}, "structure_from_the_learned_potential": {"cubic_cell_side_angstrom": 13.645, "positions_angstrom": {"As": [[11.906, 0.18, 4.364], [1.575, 9.304, 3.464], [13.302, 6.413, 13.046], [7.567, 8.832, 9.164], [1.981, 7.996, 7.079], [8.041, 6.967, 3.756], [10.12, 12.111, 1.282], [1.833, 1.049, 2.393], [4.586, 11.64, 9.99], [3.781, 8.317, 0.797], [8.081, 1.174, 6.196], [0.484, 11.516, 3.859]], "Se": [[10.968, 5.941, 13.602], [4.354, 8.203, 6.519], [2.465, 6.628, 9.026], [2.488, 12.838, 3.835], [9.322, 11.53, 7.369], [10.613, 6.827, 10.058], [11.985, 10.434, 9.641], [12.116, 3.478, 11.184], [3.882, 3.462, 0.491], [11.868, 1.963, 1.048], [8.401, 7.8, 5.986], [4.43, 10.987, 12.347], [6.358, 8.667, 3.23], [1.291, 6.199, 5.609], [11.999, 8.248, 6.954], [13.005, 8.366, 3.243], [1.788, 9.674, 1.106], [7.549, 8.145, 13.231], [7.768, 2.177, 8.359], [7.775, 11.441, 1.162], [2.948, 6.869, 12.64], [5.417, 8.472, 10.222], [11.302, 5.558, 4.778], [9.861, 5.411, 8.291], [2.402, 10.869, 9.326], [0.255, 11.159, 6.252], [11.299, 0.432, 6.717], [8.426, 10.274, 10.898], [0.463, 4.828, 1.034], [9.73, 8.289, 2.551], [8.477, 4.224, 11.196], [10.061, 13.535, 10.45], [0.228, 5.043, 11.113], [3.389, 6.593, 2.492], [6.003, 5.329, 8.483]], "Si": [[10.355, 6.729, 6.486], [9.921, 11.418, 9.6], [4.632, 7.145, 8.527], [10.551, 5.099, 11.553], [12.908, 7.145, 5.164], [7.858, 9.205, 1.609], [2.649, 5.383, 0.715]], "Te": [[3.888, 13.113, 13.636], [2.609, 11.847, 6.962], [1.02, 1.815, 8.323], [6.425, 5.997, 0.403], [11.333, 10.0, 0.195], [0.585, 2.611, 4.159], [8.399, 2.511, 13.079], [7.513, 0.332, 10.099], [10.416, 2.032, 3.154], [6.884, 10.769, 7.497], [12.737, 11.404, 11.925], [2.16, 0.592, 11.8], [10.377, 11.729, 3.873], [8.311, 4.29, 1.556], [5.542, 4.478, 6.034], [13.396, 13.566, 1.149], [4.12, 0.651, 9.863], [4.585, 3.383, 3.032], [2.523, 2.43, 6.094], [8.082, 3.683, 5.292], [12.237, 2.696, 7.364], [5.863, 0.941, 2.932], [5.701, 0.2, 5.581]]}}, "structure_relaxed_by_dft": {"cubic_cell_side_angstrom": 13.645, "positions_angstrom": {"As": [[11.945, 13.434, 4.494], [1.787, 9.203, 3.372], [13.606, 6.447, 13.028], [7.374, 9.045, 9.256], [1.767, 7.866, 7.274], [8.002, 7.156, 3.781], [10.428, 12.026, 1.508], [1.966, 1.108, 2.552], [3.911, 11.431, 9.714], [4.137, 8.033, 0.874], [8.09, 1.186, 6.475], [0.611, 11.373, 3.571]], "Se": [[11.215, 6.241, 13.335], [4.085, 8.424, 6.659], [2.541, 6.391, 9.049], [2.559, 12.755, 3.8], [9.02, 11.489, 7.5], [10.623, 6.645, 9.907], [11.515, 10.627, 9.763], [12.357, 3.415, 11.319], [4.11, 3.36, 0.734], [12.095, 2.472, 1.914], [8.485, 7.902, 6.017], [3.75, 11.134, 12.12], [6.451, 8.913, 3.125], [1.302, 6.115, 5.641], [12.055, 8.156, 6.83], [13.25, 8.183, 3.063], [2.258, 9.562, 1.067], [7.738, 8.025, 13.159], [7.208, 2.242, 8.431], [8.147, 11.435, 0.909], [3.256, 6.51, 12.753], [5.33, 8.347, 10.322], [11.284, 5.578, 4.582], [9.935, 5.212, 8.103], [1.611, 11.022, 9.209], [0.214, 10.832, 5.897], [11.621, 13.548, 6.872], [7.866, 10.634, 10.992], [0.566, 4.794, 1.073], [9.794, 8.274, 2.52], [8.674, 4.036, 11.394], [9.641, 0.114, 10.664], [0.315, 5.101, 11.041], [3.536, 6.518, 2.669], [6.216, 5.647, 8.327]], "Si": [[10.372, 6.673, 6.389], [9.482, 11.68, 9.766], [4.586, 7.181, 8.51], [10.731, 5.009, 11.474], [12.988, 7.07, 5.019], [8.022, 9.215, 1.458], [2.786, 5.235, 0.929]], "Te": [[3.49, 13.45, 13.211], [1.96, 12.407, 7.023], [0.66, 2.723, 8.341], [6.699, 5.886, 0.497], [11.91, 10.18, 0.328], [0.598, 2.659, 4.23], [8.904, 2.416, 13.316], [7.089, 0.45, 10.199], [10.203, 1.422, 3.323], [6.552, 10.761, 7.387], [12.672, 11.645, 11.81], [1.897, 0.949, 11.306], [10.523, 11.25, 4.02], [8.602, 4.351, 1.666], [5.798, 4.797, 5.886], [13.492, 0.52, 1.043], [3.811, 0.449, 9.388], [4.707, 3.027, 3.241], [2.5, 2.456, 6.236], [8.183, 3.575, 5.345], [11.825, 2.394, 7.292], [6.293, 0.781, 2.807], [5.942, 0.013, 5.388]]}}, "run_times": ["a learned potential's quench at 0.5 K/ps in LAMMPS, 4 melts to a run, 4 runs (400 atoms): 7,956 to 8,020 s each on 4 vCPUs (AMD EPYC).", "a learned potential's quench of 6 small cells in LAMMPS (77 atoms): 203 s on 4 vCPUs (AMD EPYC).", "r²SCAN-D3 relaxation, 6 runs (76 to 81 atoms): 265 to 739 s each on 16 vCPUs (AMD EPYC).", "r²SCAN-D3 single point, 6 runs (76 to 81 atoms): 10 to 20 s each on 16 vCPUs (AMD EPYC, Intel Xeon).", "HSE06 single point, 6 runs (76 to 81 atoms): 28 to 46 s each on 16 vCPUs (AMD EPYC)."]}